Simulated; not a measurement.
{"series": "Ideal strengths of bcc Nb", "what_changes": "the load", "about": "These values are gathered from the members' own records, and the series may have further members that aren't given here. A pair of members is compared in the methods that have both. The methods disagree on it if two put it in opposite orders, each by more than any stated margin, and it's otherwise too close to tell if one is within that margin. Signs are counted likewise. A percentage is null where the mean size is within the margin. Agreement between methods doesn't show that they're right.", "quantities": [{"quantity": "the peak stress, in GPa", "methods_and_checks": [{"for": ["tension along [1 0 0]", "tension along [1 1 0]", "tension along [1 1 1]"], "about": "The ideal strength is the first peak of the true stress against the engineering strain, along a path that keeps the cell's periodicity and the symmetry that the load leaves. It is an upper bound for a crystal with no defects, and real ones usually fail far below it. Each functional followed its own path in VASP 6.6.1 (a patched build). On the cases calculated so far, the main method missed its check against published measurements, most of them taken from abstracts or at second hand: the limit in tension should be at least the strength of the best whiskers, nanowires and sheets, and was 2.4 times that at the median of 31 axes. But it was over 10% below in 5, mostly fcc metals along [1 1 0], whose measurements are themselves doubtful. Over all, the order was right in 84% of the pairs whose measurements differ by over 30%."}, {"for": ["shear on (0 0 1) along [1 0 0]", "shear on (1 1 0) along [0 0 1]", "shear on (1 1 0) along [1 -1 0]", "shear on (1 1 0) along [1 -1 1]", "shear on (1 1 2) along [-1 -1 1]", "shear on (1 1 2) along [1 1 -1]", "shear on (1 2 3) along [-1 -1 1]", "shear on (1 2 3) along [1 1 -1]"], "about": "The ideal strength is the first peak of the true stress against the engineering strain, along a path that keeps the cell's periodicity and the symmetry that the load leaves. It is an upper bound for a crystal with no defects, and real ones usually fail far below it. Each functional followed its own path in VASP 6.6.1 (a patched build). On the cases calculated so far, the main method missed its check against published measurements, most of them taken from abstracts or at second hand: a crystal's lowest limit in shear differed from the stress at an indenter's first pop-in by 38% (1.9 GPa) at the median of 22 crystals, and was the higher in 12, and the order was right in 83% of the pairs whose measurements differ by over 30%."}], "members": [{"member": "tension along [1 0 0]", "note": "In r²SCAN the path becomes unstable at about 4.6% strain and 6.82 GPa, which is 38% of its highest stress, by a long elastic wave that runs along about (1, 0, 0) in x, y and z and moves the atoms along (0, 1, 0). Beyond that the crystal would leave this path. It may fail there, or turn into a less symmetric form that carries more, which wasn't followed.", "r2SCAN": 17.8, "PBEsol": 19.2, "RPBE": 16.4}, {"member": "tension along [1 1 0]", "note": "In r²SCAN the path becomes unstable at about 13.0% strain and 12.7 GPa, which is 45% of its highest stress, by a long elastic wave that runs along about (1, 0, 0) in x, y and z and moves the atoms along (0, 1, 0). Beyond that the crystal would leave this path. It may fail there, or turn into a less symmetric form that carries more, which wasn't followed. In r²SCAN the structure changes abruptly, or the stress dips, just past 2.5% strain and 0.71 GPa, so its highest stress may be another form's.", "r2SCAN": 28.4, "PBEsol": 30.1, "RPBE": 26.2}, {"member": "tension along [1 1 1]", "note": "In r²SCAN the path becomes unstable at about 29.4% strain and 25.9 GPa, which is 92% of its highest stress, by a long elastic wave that runs along about (0.5, 0.9, 0) in x, y and z and moves the atoms along (0.5, -0.3, 0.8). Beyond that the crystal would leave this path. It may fail there, or turn into a less symmetric form that carries more, which wasn't followed.", "r2SCAN": 28.3, "PBEsol": 29.0, "RPBE": 26.0}, {"member": "shear on (0 0 1) along [1 0 0]", "note": "In r²SCAN the structure changes abruptly, or the stress dips, just past 3.5% strain and 0.34 GPa, so its highest stress may be another form's.", "r2SCAN": 13.0, "PBEsol": 14.3, "RPBE": 12.7}, {"member": "shear on (1 1 0) along [0 0 1]", "note": "In r²SCAN the path becomes unstable at about 33.4% strain and 15.0 GPa, which is 93% of its highest stress, by a soft phonon at q = (0.5, 0.5, 0). Beyond that the crystal would leave this path. It may fail there, or turn into a less symmetric form that carries more, which wasn't followed. In r²SCAN the structure changes abruptly, or the stress dips, just past 2.4% strain and 0.17 GPa, so its highest stress may be another form's.", "r2SCAN": 16.2, "PBEsol": 17.1, "RPBE": 15.2}, {"member": "shear on (1 1 0) along [1 -1 0]", "note": "In r²SCAN the path becomes unstable at about 5.3% strain and 2.66 GPa, which is 29% of its highest stress, by a long elastic wave that runs along about (-0.8, 0, 0.6) in x, y and z and moves the atoms along (0, 1, 0). Beyond that the crystal would leave this path. It may fail there, or turn into a less symmetric form that carries more, which wasn't followed.", "r2SCAN": 9.15, "PBEsol": 9.64, "RPBE": 8.71}, {"member": "shear on (1 1 0) along [1 -1 1]", "note": "In r²SCAN the structure changes abruptly, or the stress dips, just past 1.4% strain and 0.27 GPa, so its highest stress may be another form's.", "r2SCAN": 6.78, "PBEsol": 7.72, "RPBE": 6.64}, {"member": "shear on (1 1 2) along [-1 -1 1]", "note": "In r²SCAN the structure changes abruptly, or the stress dips, just past 1.4% strain and 0.23 GPa, so its highest stress may be another form's.", "r2SCAN": 6.12, "PBEsol": 7.01, "RPBE": 5.98}, {"member": "shear on (1 1 2) along [1 1 -1]", "note": "In r²SCAN the path becomes unstable at about 30.2% strain and 12.1 GPa, which is 86% of its highest stress, by a long elastic wave that runs along about (-0.8, 0, 0.6) in x, y and z and moves the atoms along (0, 1, 0). Beyond that the crystal would leave this path. It may fail there, or turn into a less symmetric form that carries more, which wasn't followed. In r²SCAN the structure changes abruptly, or the stress dips, just past 3.5% strain and 1.11 GPa, so its highest stress may be another form's.", "r2SCAN": 14.0, "PBEsol": 15.1, "RPBE": 13.2}, {"member": "shear on (1 2 3) along [-1 -1 1]", "note": "In r²SCAN the structure changes abruptly, or the stress dips, just past 1.4% strain and 0.24 GPa, so its highest stress may be another form's.", "r2SCAN": 6.19, "PBEsol": 7.09, "RPBE": 6.05}, {"member": "shear on (1 2 3) along [1 1 -1]", "note": "In r²SCAN the structure changes abruptly, or the stress dips, just past 1.4% strain and 0.38 GPa, so its highest stress may be another form's.", "r2SCAN": 9.01, "PBEsol": 9.99, "RPBE": 8.68}], "agreement": {"margin": 0.2, "all methods": {"on_each_member's_sign": {"agree": 11, "disagree": 0}, "on_each_pair's_order": {"agree": 52, "disagree": 0, "too_close_to_tell": 3}}, "PBEsol against r2SCAN": {"on_each_member's_sign": {"agree": 11, "disagree": 0}, "on_each_pair's_order": {"agree": 52, "disagree": 0, "too_close_to_tell": 3}, "mean_difference": 1.03, "mean_absolute_difference_as_percent_of_the_mean_size": 7.3, "mean_absolute_difference_in_changes_between_members_as_percent_of_their_mean_size": 4.2}, "RPBE against r2SCAN": {"on_each_member's_sign": {"agree": 11, "disagree": 0}, "on_each_pair's_order": {"agree": 52, "disagree": 0, "too_close_to_tell": 3}, "mean_difference": -0.835, "mean_absolute_difference_as_percent_of_the_mean_size": 5.9, "mean_absolute_difference_in_changes_between_members_as_percent_of_their_mean_size": 9.8}}}, {"quantity": "the strain at the peak, in per cent", "methods_and_checks": [{"for": ["tension along [1 0 0]", "tension along [1 1 0]", "tension along [1 1 1]"], "about": "The ideal strength is the first peak of the true stress against the engineering strain, along a path that keeps the cell's periodicity and the symmetry that the load leaves. It is an upper bound for a crystal with no defects, and real ones usually fail far below it. Each functional followed its own path in VASP 6.6.1 (a patched build). On the cases calculated so far, the main method missed its check against published measurements, most of them taken from abstracts or at second hand: the limit in tension should be at least the strength of the best whiskers, nanowires and sheets, and was 2.4 times that at the median of 31 axes. But it was over 10% below in 5, mostly fcc metals along [1 1 0], whose measurements are themselves doubtful. Over all, the order was right in 84% of the pairs whose measurements differ by over 30%."}, {"for": ["shear on (0 0 1) along [1 0 0]", "shear on (1 1 0) along [0 0 1]", "shear on (1 1 0) along [1 -1 0]", "shear on (1 1 0) along [1 -1 1]", "shear on (1 1 2) along [-1 -1 1]", "shear on (1 1 2) along [1 1 -1]", "shear on (1 2 3) along [-1 -1 1]", "shear on (1 2 3) along [1 1 -1]"], "about": "The ideal strength is the first peak of the true stress against the engineering strain, along a path that keeps the cell's periodicity and the symmetry that the load leaves. It is an upper bound for a crystal with no defects, and real ones usually fail far below it. Each functional followed its own path in VASP 6.6.1 (a patched build). On the cases calculated so far, the main method missed its check against published measurements, most of them taken from abstracts or at second hand: a crystal's lowest limit in shear differed from the stress at an indenter's first pop-in by 38% (1.9 GPa) at the median of 22 crystals, and was the higher in 12, and the order was right in 83% of the pairs whose measurements differ by over 30%."}], "members": [{"member": "tension along [1 0 0]", "note": "In r²SCAN the path becomes unstable at about 4.6% strain and 6.82 GPa, which is 38% of its highest stress, by a long elastic wave that runs along about (1, 0, 0) in x, y and z and moves the atoms along (0, 1, 0). Beyond that the crystal would leave this path. It may fail there, or turn into a less symmetric form that carries more, which wasn't followed.", "r2SCAN": 17.5, "PBEsol": 17.5, "RPBE": 17.5}, {"member": "tension along [1 1 0]", "note": "In r²SCAN the path becomes unstable at about 13.0% strain and 12.7 GPa, which is 45% of its highest stress, by a long elastic wave that runs along about (1, 0, 0) in x, y and z and moves the atoms along (0, 1, 0). Beyond that the crystal would leave this path. It may fail there, or turn into a less symmetric form that carries more, which wasn't followed. In r²SCAN the structure changes abruptly, or the stress dips, just past 2.5% strain and 0.71 GPa, so its highest stress may be another form's.", "r2SCAN": 37.5, "PBEsol": 40.0, "RPBE": 37.5}, {"member": "tension along [1 1 1]", "note": "In r²SCAN the path becomes unstable at about 29.4% strain and 25.9 GPa, which is 92% of its highest stress, by a long elastic wave that runs along about (0.5, 0.9, 0) in x, y and z and moves the atoms along (0.5, -0.3, 0.8). Beyond that the crystal would leave this path. It may fail there, or turn into a less symmetric form that carries more, which wasn't followed.", "r2SCAN": 36.4, "PBEsol": 35.0, "RPBE": 35.0}, {"member": "shear on (0 0 1) along [1 0 0]", "note": "In r²SCAN the structure changes abruptly, or the stress dips, just past 3.5% strain and 0.34 GPa, so its highest stress may be another form's.", "r2SCAN": 29.8, "PBEsol": 29.8, "RPBE": 29.8}, {"member": "shear on (1 1 0) along [0 0 1]", "note": "In r²SCAN the path becomes unstable at about 33.4% strain and 15.0 GPa, which is 93% of its highest stress, by a soft phonon at q = (0.5, 0.5, 0). Beyond that the crystal would leave this path. It may fail there, or turn into a less symmetric form that carries more, which wasn't followed. In r²SCAN the structure changes abruptly, or the stress dips, just past 2.4% strain and 0.17 GPa, so its highest stress may be another form's.", "r2SCAN": 38.5, "PBEsol": 38.5, "RPBE": 38.5}, {"member": "shear on (1 1 0) along [1 -1 0]", "note": "In r²SCAN the path becomes unstable at about 5.3% strain and 2.66 GPa, which is 29% of its highest stress, by a long elastic wave that runs along about (-0.8, 0, 0.6) in x, y and z and moves the atoms along (0, 1, 0). Beyond that the crystal would leave this path. It may fail there, or turn into a less symmetric form that carries more, which wasn't followed.", "r2SCAN": 21.0, "PBEsol": 20.0, "RPBE": 21.0}, {"member": "shear on (1 1 0) along [1 -1 1]", "note": "In r²SCAN the structure changes abruptly, or the stress dips, just past 1.4% strain and 0.27 GPa, so its highest stress may be another form's.", "r2SCAN": 21.0, "PBEsol": 21.0, "RPBE": 21.0}, {"member": "shear on (1 1 2) along [-1 -1 1]", "note": "In r²SCAN the structure changes abruptly, or the stress dips, just past 1.4% strain and 0.23 GPa, so its highest stress may be another form's.", "r2SCAN": 21.0, "PBEsol": 21.0, "RPBE": 21.0}, {"member": "shear on (1 1 2) along [1 1 -1]", "note": "In r²SCAN the path becomes unstable at about 30.2% strain and 12.1 GPa, which is 86% of its highest stress, by a long elastic wave that runs along about (-0.8, 0, 0.6) in x, y and z and moves the atoms along (0, 1, 0). Beyond that the crystal would leave this path. It may fail there, or turn into a less symmetric form that carries more, which wasn't followed. In r²SCAN the structure changes abruptly, or the stress dips, just past 3.5% strain and 1.11 GPa, so its highest stress may be another form's.", "r2SCAN": 42.0, "PBEsol": 42.0, "RPBE": 42.0}, {"member": "shear on (1 2 3) along [-1 -1 1]", "note": "In r²SCAN the structure changes abruptly, or the stress dips, just past 1.4% strain and 0.24 GPa, so its highest stress may be another form's.", "r2SCAN": 21.0, "PBEsol": 21.0, "RPBE": 21.0}, {"member": "shear on (1 2 3) along [1 1 -1]", "note": "In r²SCAN the structure changes abruptly, or the stress dips, just past 1.4% strain and 0.38 GPa, so its highest stress may be another form's.", "r2SCAN": 24.5, "PBEsol": 26.2, "RPBE": 24.5}], "agreement": {"margin": 2.0, "all methods": {"on_each_member's_sign": {"agree": 11, "disagree": 0}, "on_each_pair's_order": {"agree": 46, "disagree": 0, "too_close_to_tell": 9}}, "PBEsol against r2SCAN": {"on_each_member's_sign": {"agree": 11, "disagree": 0}, "on_each_pair's_order": {"agree": 46, "disagree": 0, "too_close_to_tell": 9}, "mean_difference": 0.164, "mean_absolute_difference_as_percent_of_the_mean_size": 2.1, "mean_absolute_difference_in_changes_between_members_as_percent_of_their_mean_size": 10.8}, "RPBE against r2SCAN": {"on_each_member's_sign": {"agree": 11, "disagree": 0}, "on_each_pair's_order": {"agree": 47, "disagree": 0, "too_close_to_tell": 8}, "mean_difference": -0.127, "mean_absolute_difference_as_percent_of_the_mean_size": 0.5, "mean_absolute_difference_in_changes_between_members_as_percent_of_their_mean_size": 2.5}}}]}